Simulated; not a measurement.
{"formula": "SrAu6Ge2", "space_group": "P4/mmm", "property": "orbital make-up of the electronic states", "method": {"name": "r²SCAN, with Löwdin's projections of the states", "program": "our DFT code", "known_error": "In our tests on 61 crystals, our DFT code and VASP agreed within 0.05 eV on a centre and 1 point on a share nine times in ten, but another choice of orbitals often changes a share by 10 to 60% of itself, and typically moves a centre by 0.1 eV, or by 0.3 for an early metal's d and 0.7 for a metal's p."}, "notes": ["Our DFT code projects the states on free atoms' orbitals, made orthogonal by Löwdin's method, and our own script averages over energy, so counts and shares are approximate.", "A shell's centre is the mean energy of the middle 80% of its filled states, over all its element's atoms, and its marks are the means around their 10% and 90% points. Its count includes its share of the bonds, so a formally empty shell has one too.", "Energies are from the Fermi level, and states are counted down to −12 eV, or −17 for Ge 4s and Ge 4p. A shell may have gaps between its marks, so its centre is a mean and needn't be a level. Weight in a distant band can pull a mark far out, and the centre too.", "Densities of states are of both spins, and are converged to about 5%, except beside narrow peaks and in dips. Those at the Fermi level are averaged over about 0.1 eV, so beside a steep edge they take in its tail.", "The rest of the states lies in shells that aren't named, such as most elements' outer s, or in no orbital, as between the atoms. Most metals' empty p shells aren't projected on, so their neighbours' counts and shares take in part of that weight.", "The empty d shell of Sr is projected on for the shares, and not for the counts.", "The d shell of Sr is wide enough to take in part of the neighbours' states, so its weight at the Fermi level can be too high.", "These states are calculated without spin–orbit coupling, which would split Au 5d."], "values": {"filled_shells": {"Au 5d": {"electrons_per_atom": 9.7, "centre_eV": -4.58, "lower_mark_eV": -6.3, "upper_mark_eV": -2.8}, "Ge 4s": {"electrons_per_atom": 1.5, "centre_eV": -9.2, "lower_mark_eV": -11.2, "upper_mark_eV": -2.7}, "Ge 4p": {"electrons_per_atom": 3.2, "centre_eV": -3.77, "lower_mark_eV": -7.3, "upper_mark_eV": -0.7}}, "states_at_the_fermi_level_per_eV_per_atom": 0.28, "mean_states_per_eV_per_atom_in_ranges_from_the_fermi_level": {"−1.5 to 0 eV": 0.33, "−0.3 to 0 eV": 0.28, "0 to 0.3 eV": 0.3, "0 to 1.5 eV": 0.28}, "shares_at_the_fermi_level_percent": {"Ge 4p": 25, "Au 5d": 21, "Sr 4d": 11, "Ge 4s": 6, "the rest": 37}, "states_at_the_fermi_level_per_eV_per_atom_of_its_element": {"Sr 4d": 0.28, "Au 5d": 0.087, "Ge 4s": 0.078, "Ge 4p": 0.31}}, "structure": {"cell": {"a": 4.594, "c": 8.445}, "sites": [["Sr", "1a", 0, 0, 0], ["Au", "1b", 0, 0, 0.5], ["Au", "1d", 0.5, 0.5, 0.5], ["Au", "4i", 0, 0.5, 0.2907], ["Ge", "2h", 0.5, 0.5, 0.1509]], "relaxed_in": "r²SCAN", "starting_structure": "a guess, made by putting other elements into a known structure and scaling its cell"}, "ground_state": {"method": "r²SCAN", "program": "our DFT code", "energy_above_hull_meV_per_atom": 37, "magnetic_order": "none"}, "notes_on_the_results": {"notes": ["Within 1.5 eV of the Fermi level the density of states, per eV and atom and averaged over about 0.1 eV, is highest (0.46) at −1.40 eV. Within 1.5 eV of the Fermi level it is lowest (0.25) at +0.55 eV."]}, "run_times": {"this_property": ["Our DFT code, r²SCAN single point with density of states, 2 runs (9 atoms, 320 k-points, 1,568-point k-mesh for the density of states): 17 to 18 s each on 16 vCPUs (AMD EPYC).", "Of these, the runs added for the analysis of the shells (methods run: r²SCAN) used 4.8 vCPU-minutes.", "Of these, the runs added for the analysis of the Fermi level (methods run: r²SCAN) used 4.5 vCPU-minutes.", "A calculation may also rest on runs that weren't added for it."]}}